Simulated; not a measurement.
{"material": "amorphous Sb₁₇Ge₈Si₈Se₆₇", "family": "chalcogenide glasses", "design": {"Ge": 8, "As": 0, "Sb": 17, "Si": 8, "Ga": 0, "chalcogens": {"Se": 100}}, "nominal_atomic_percent": {"Sb": 17, "Ge": 8, "Si": 8, "Se": 67.0}, "method": "One small cell of this glass. Two learned potentials were used, both NEPs fitted to r²SCAN-D3. The second is the first, fitted further with 1,739 structures of Sb with S, Se or Te. The second quenched this cell from the melt, at the density of its own larger glasses. The first's quench, which is also among the runs, only gave the glass's own record its density. r²SCAN-D3 in the DFT code relaxed the atoms without spin, with the volume held, and HSE06 was run on the result. A gap lies between a cell's highest filled and lowest empty levels at Γ. The gap without tail states leaves about four orbitals per hundred atoms out of each band. The formation energy is from the elements' crystals, with no correction. The quench is many orders of magnitude faster than any real melt's, and the glass has no hydrogen or pores, so a deposited film may be denser or lighter. This composition may crystallise or unmix when it is really melted. The potentials' structures are approximate, which can leave the gaps a little too narrow, and the second's haven't been compared with measurements.", "check_against_measurements": "None of these values has been checked against measurements.", "atoms_in_the_cell": {"Ge": 7, "Sb": 14, "Se": 55, "Si": 6}, "shows_crystalline_order": false, "formation_energy_ev_per_atom": -0.204, "r2scan_gap_ev": null, "r2scan_gap_without_tail_states_ev": 1.696, "hse06_gap_ev": null, "hse06_gap_without_tail_states_ev": 2.194, "relaxation": {"converged": true, "largest_force_left_ev_per_angstrom": 0.036}, "structure_from_the_learned_potential": {"cubic_cell_side_angstrom": 13.753, "positions_angstrom": {"Ge": [[5.476, 8.34, 5.019], [2.771, 5.329, 11.174], [11.606, 2.446, 13.328], [8.378, 3.036, 0.941], [10.05, 8.689, 1.361], [9.644, 6.318, 7.133], [3.885, 5.795, 4.179]], "Sb": [[4.853, 13.554, 11.162], [5.191, 13.631, 1.546], [13.438, 4.762, 2.39], [2.397, 1.436, 6.434], [10.0, 3.553, 4.421], [8.127, 13.727, 12.408], [1.568, 12.448, 9.288], [1.393, 5.174, 7.873], [5.456, 7.993, 8.9], [8.779, 8.361, 10.114], [13.279, 8.672, 13.221], [6.364, 5.785, 13.037], [5.71, 1.782, 5.216], [7.949, 7.334, 2.264]], "Se": [[6.604, 9.722, 10.431], [12.204, 4.678, 0.069], [11.599, 7.291, 8.094], [4.097, 11.467, 2.625], [11.542, 13.75, 6.448], [12.914, 1.224, 4.932], [13.177, 11.807, 3.835], [4.181, 11.64, 9.624], [4.735, 1.356, 7.578], [6.133, 12.12, 13.127], [3.231, 3.615, 12.774], [0.414, 5.756, 10.967], [3.644, 8.063, 3.527], [3.311, 7.613, 11.673], [5.759, 6.032, 5.623], [1.845, 1.237, 9.941], [13.245, 10.366, 7.265], [6.649, 1.956, 13.414], [2.449, 11.95, 13.087], [8.849, 5.053, 13.517], [10.007, 6.141, 4.808], [12.026, 8.309, 2.705], [12.556, 3.401, 5.713], [1.935, 4.876, 5.187], [1.248, 2.756, 2.028], [1.705, 12.727, 6.731], [6.641, 8.211, 0.211], [8.58, 2.903, 6.528], [1.82, 7.743, 8.112], [13.467, 1.021, 13.028], [12.259, 2.813, 9.896], [6.828, 5.922, 10.508], [10.236, 1.557, 1.304], [10.389, 2.398, 11.264], [3.535, 0.848, 4.114], [4.558, 4.439, 2.287], [10.714, 8.35, 12.853], [7.165, 0.227, 10.047], [6.968, 13.243, 5.089], [12.65, 12.857, 10.005], [0.062, 9.543, 10.803], [2.783, 0.28, 0.296], [10.124, 10.313, 5.813], [10.226, 10.503, 9.548], [7.607, 3.666, 3.067], [3.618, 4.564, 9.086], [4.958, 9.72, 6.851], [9.834, 11.027, 1.874], [3.48, 10.325, 0.69], [7.599, 13.323, 2.875], [7.958, 8.013, 7.607], [7.355, 9.272, 3.875], [1.492, 6.312, 1.301], [13.185, 11.088, 0.417], [9.188, 4.301, 8.297]], "Si": [[1.404, 7.747, 10.366], [11.156, 9.521, 7.723], [12.013, 10.541, 2.283], [12.019, 11.596, 5.785], [2.611, 4.354, 1.106], [13.454, 1.061, 10.747]]}}, "structure_relaxed_by_dft": {"cubic_cell_side_angstrom": 13.753, "positions_angstrom": {"Ge": [[5.194, 8.625, 5.253], [2.599, 5.486, 11.278], [11.766, 2.452, 13.04], [8.691, 3.209, 0.861], [9.584, 8.859, 1.381], [9.648, 6.116, 6.978], [3.54, 6.099, 4.468]], "Sb": [[5.573, 13.454, 11.767], [5.572, 0.112, 2.057], [12.872, 4.738, 2.021], [2.413, 1.362, 6.429], [9.807, 3.026, 4.656], [8.901, 13.469, 12.75], [1.421, 12.29, 8.97], [1.272, 5.392, 7.945], [5.487, 7.71, 8.97], [8.902, 8.033, 9.969], [12.642, 8.616, 12.987], [6.553, 5.538, 13.025], [5.71, 2.443, 5.34], [7.443, 7.419, 2.328]], "Se": [[6.756, 9.389, 10.488], [12.587, 4.64, 13.21], [11.686, 7.089, 7.811], [3.749, 11.986, 2.661], [11.094, 13.315, 5.729], [12.749, 0.962, 4.676], [13.448, 11.352, 3.65], [4.234, 11.327, 11.081], [4.695, 1.82, 7.644], [6.724, 12.282, 0.137], [2.955, 3.942, 13.016], [0.326, 6.119, 10.866], [3.026, 8.39, 4.244], [3.391, 7.775, 11.444], [5.584, 6.27, 5.653], [2.026, 0.978, 9.838], [13.303, 10.302, 7.09], [7.835, 2.093, 12.635], [2.636, 11.813, 12.881], [9.134, 5.366, 13.687], [9.64, 5.625, 4.678], [11.753, 8.195, 2.278], [12.257, 3.004, 5.705], [1.872, 4.768, 5.466], [1.03, 2.996, 2.225], [2.243, 12.558, 6.519], [6.303, 8.008, 0.068], [8.506, 2.591, 6.911], [1.935, 7.918, 7.99], [13.434, 0.809, 12.778], [12.537, 2.934, 9.879], [6.863, 5.654, 10.499], [10.687, 1.942, 1.348], [10.481, 2.391, 11.027], [3.599, 1.417, 4.059], [4.256, 5.018, 2.448], [9.993, 9.033, 12.744], [7.806, 12.819, 10.519], [6.831, 0.114, 5.616], [12.693, 13.033, 9.312], [0.068, 9.726, 10.797], [3.052, 0.144, 13.612], [10.213, 9.908, 5.587], [10.289, 10.247, 9.366], [7.291, 3.342, 2.664], [3.362, 4.461, 9.297], [5.299, 9.886, 7.201], [9.89, 11.172, 2.117], [3.811, 10.424, 1.029], [7.668, 13.26, 3.51], [8.014, 7.803, 7.412], [6.792, 9.517, 3.71], [0.986, 6.549, 1.574], [13.166, 10.952, 0.18], [9.533, 4.208, 8.317]], "Si": [[1.405, 8.021, 10.222], [11.27, 9.346, 7.568], [12.056, 10.479, 2.102], [12.033, 11.276, 5.454], [2.286, 4.709, 1.372], [13.577, 0.999, 10.476]]}}, "notes_on_the_results": {"why_null": "Values of r2scan_gap_ev and hse06_gap_ev that aren't known to be sound are left out."}, "run_times": ["the first learned potential's quench at 0.5 K/ps in LAMMPS, 4 melts to a run, 4 runs (400 atoms): 5,563 to 7,026 s each on 4 vCPUs (AMD EPYC, Intel Xeon).", "the second learned potential's quench at 0.5 K/ps in LAMMPS, 16 melts to a run: 5,112 s on 16 vCPUs (Intel Xeon).", "the second learned potential's quench of small cells in LAMMPS, 6 cells to a run: 115 s on 8 vCPUs (AMD EPYC).", "r²SCAN-D3 relaxation of the atoms in the DFT code, 6 cells to a run: 413 s on 16 vCPUs (Intel Xeon).", "HSE06 single point, 6 cells to a run: 229 s on 16 vCPUs (Intel Xeon).", "r²SCAN-D3 single point, 6 cells to a run: 150 s on 16 vCPUs (Intel Xeon)."]}